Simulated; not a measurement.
{"formula": "La4Pd12As", "space_group": "Im-3m", "property": "Bader charges", "method": {"name": "r²SCAN, with Bader's analysis of the density", "program": "our DFT code", "known_error": "In our tests on over 100 crystals, our DFT code's and VASP's mean charges of an element differed by 0.01 e in the median, and by about 0.3 e at most, in perchlorates, where our DFT code's match a calculation with all the electrons."}, "notes": ["A Bader charge is not an oxidation state: in a salt it's usually smaller, and in an alloy it also counts how the atoms share the space.", "Our own script averages the atoms' charges, and gives any maximum of the density on a bond between two like atoms of a non-metal or metalloid to those atoms.", "Electrons between the atoms, as in an electride, count as an atom's unless the density has a maximum there."], "structure": {"cell": {"a": 8.613}, "sites": [["La", "8c", 0.25, 0.25, 0.25], ["Pd", "12d", 0.25, 0, 0.5], ["Pd", "12e", 0.2912, 0, 0], ["As", "2a", 0, 0, 0]], "relaxed_in": "r²SCAN", "starting_structure": "a guess, made by putting other elements into another crystal's structure, and relaxing or resizing it with learned potentials"}, "values": {"mean_charges_e": {"La": 1.55, "Pd": -0.5, "As": -0.24}, "mean_basin_volumes_Å3": {"La": 19.2, "Pd": 18.8, "As": 17.1}}, "ground_state": {"method": "r²SCAN", "program": "our DFT code", "energy_above_hull_meV_per_atom": 0, "magnetic_order": "none"}, "run_times": {"this_property": ["Our DFT code, r²SCAN single point with Bader charges (17 atoms, 7×7×7 k-mesh): 22 s on 4 vCPUs (AMD EPYC)."]}}